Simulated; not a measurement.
{"material": "Fm-3m NbN(100) on P3m1 CuScS₂(11-20)", "family": "metals on semiconductors and insulators", "design": {"substrate": "CuScS2", "film": "NbN", "fit": 1}, "method": "One abrupt interface between two stoichiometric slabs in vacuum, at 0 K, with the film strained to the substrate. Indices are on the axes of each space group's standard setting. Each crystal was relaxed beforehand in r²SCAN+rVV10 in VASP. The learned potential PET-MAD ranked its faces and endings, and with D3 chose the arrangement, and but for magnetic metals and some other magnets set the film's thinning and inner displacements and each slab's far face, which DFT holds as they are. r²SCAN+rVV10 in our DFT code (PAW, 480 eV, dipole correction) relaxed up to 6 Å on each side of the interface, and the same atoms of each slab alone, for up to three pairs of endings. The values are those of the pair with the highest work of separation less the cost of its two cuts, which is the potential's less what the bare slabs gain in DFT. Band edges are those of the unstrained bulk crystals in HSE06, plus any spin–orbit shift from r²SCAN in VASP, lined up by the atoms' potentials in each slab's middle, and followed to the interface along any field there.", "check_against_measurements": {"summary": "The barriers were compared with published measurements on 249 pairs, whatever face was measured and with a pair's two barriers related by its measured gap, and were 0.45 eV off for electrons and 0.53 for holes (root mean square), with the largest misses on wide gaps. Their differences between two substrates under one metal beat predicting none, though for electrons only narrowly without the gaps of over 5 eV, but those between two metals on one substrate didn't: they were 0.44 eV off against 0.38, though 70% of those measured at 0.2 eV or more had the right sign. The works were compared with those of 62 pairs, mostly from liquid drops on ceramics or glass and then raised by 28% (the median by which the solid metals' calculated surface energies exceed their liquids' measured surface tensions), and were 0.76 J/m² too high on average, most of all on nitrides, SiC and diamond, and their differences were worse than predicting none (1.04 against 0.54 J/m²). The dipole is unchecked. Where two metals' barriers were calculated to differ by 0.65 eV or more, the measured difference was typically a third of that, so a ranking of metals is the calculation's, and may not hold in real contacts. The 25 electron barriers that were calculated at 0.6 eV or less, with 1.5 eV or more for holes, were 0.5 eV too low on average. About a fifth of the library was added after this comparison: most of its magnets, ordered alloys and semimetals, every crystal of over 24 atoms, and those with Pr, Nd or a noble gas. Eleven electron barriers with those metals, seven of them Cr's, were then 0.77 eV off, or 0.43 without Cr on BN, which was 2.2 eV too low. Three more were stopped unfinished.", "properties": {"electron barrier": {"bar": "missed, with an error in a change of substrate of 0.63 eV, against a bar of 0.40 and 1.31 for predicting no change", "least_change_taken_as_resolved": "0.65 eV"}, "hole barrier": {"bar": "missed, with an error in a change of substrate of 0.80 eV, against a bar of 0.40 and 1.71 for predicting no change", "least_change_taken_as_resolved": "0.8 eV"}}, "failed": {"a barrier's change between two metals on one substrate": "an error of 0.44 eV, against a bar of 0.40 and 0.38 for predicting no change", "work of separation": "an error in a change of 1.04 J/m², against a bar of 0.45 and 0.54 for predicting no change"}}, "known_limit": "Against measurements of liquid metals on crystals with a gap, this method's works of separation did worse than predicting no change. They are those of ideal, clean faces, and can be many times the measured ones, above all on diamond, SiC and nitrides.", "warnings": ["Nothing tests whether the two crystals would react, or whether this interface could be grown. Other faces, endings or oxygen contents can give very different values."], "substrate": {"formula": "CuScS2", "space_group": "P3m1", "lattice_lengths_A": [3.725, 3.725, 5.982], "face": "(11-20)", "cells_in_the_ending": 1, "outer_planes_before_relaxing": "CuScS₂, CuScS₂ at 1.9 Å", "hse06_gap_eV": 1.85, "r2scan_rvv10_gap_without_spin_orbit_coupling_eV": 1.05, "spin_orbit_coupling_included": true, "bare_ionisation_energy_eV": 5.45, "bare_electron_affinity_eV": 3.61}, "film": {"formula": "NbN", "space_group": "Fm-3m", "lattice_lengths_A": [4.404, 4.404, 4.404], "face": "(100)", "cells_in_the_ending": 1, "outer_planes_before_relaxing": "NbN, NbN at 2.2 Å", "note": "The lattice lengths are the unstrained crystal's, and the bare levels the strained film's.", "bare_work_function_eV": 3.11}, "fit": "4 cells of NbN(100) on 1 of CuScS₂(11-20), with [01-1] along [0001], in 38.6 Å² and 96 atoms; the film is strained by +3.6% and −4.0% in the plane and +0.4% along its normal", "values": {"electron_barrier_eV": 0.63, "hole_barrier_eV": 1.22, "work_of_separation_J_per_m2": 1.41, "shortest_distance_across_A": 2.2, "interface_dipole_eV": -1.13}, "standard_errors": {}, "definitions": {"electron_barrier_eV": "The substrate's conduction edge less the Fermi level.", "hole_barrier_eV": "The Fermi level less the substrate's valence edge.", "work_of_separation_J_per_m2": "The energy to part the interface into two relaxed slabs, with the film still strained.", "shortest_distance_across_A": "The shortest distance between an atom of the substrate and one of the film.", "interface_dipole_eV": "How far joining raises the film's levels against the substrate's, from where a common vacuum level puts them."}, "search": ["the learned potential PET-MAD, with D3's dispersion, relaxed 32 placings, and has a work of separation of 1.46 J/m² for this one", "CuScS₂ ends, before relaxing and in one cell of its face, in CuScS₂, CuScS₂ at 1.9 Å", "NbN ends, before relaxing and in one cell of its face, in NbN, NbN at 2.2 Å"], "other_endings": [], "bonding": "shortest distance across 2.20 Å (N–Sc, the film's atom first); contacts within 1.17 times their covalent radii and 0.7 Å of both atoms' shortest: N–Sc 2.6 per nm² at 2.20 Å, Nb–S 5.2 per nm² at 2.56–2.59 Å, Nb–Cu 2.6 per nm² at 2.98 Å", "structure": {"cell_A": [[5.982, 0.0, 0.0], [0.0, 6.451, 0.0], [0.0, 0.0, 48.0]], "symbols": "Cu Sc S S Cu Sc S S Cu Sc S S Cu Sc S S Cu Sc S S Cu Sc S S Cu Sc S S Cu Sc S S Cu Sc S S Cu Sc S S Cu Sc S S Cu Sc S S Nb N Nb N Nb N Nb N Nb N Nb N Nb N Nb N Nb N Nb N Nb N Nb N Nb N Nb N Nb N Nb N Nb N Nb N Nb N Nb N Nb N Nb N Nb N Nb N", "substrate_atoms": 48, "positions_from_the_learned_potential_A": [[0.23, 3.69, 7.56], [3.54, 1.04, 7.35], [2.24, 3.06, 6.9], [4.95, 5.47, 6.97], [5.87, 6.39, 8.85], [3.5, 4.26, 8.73], [2.14, 6.4, 8.99], [5.12, 2.17, 8.9], [5.95, 3.25, 10.79], [3.54, 1.07, 10.83], [2.21, 3.23, 10.75], [5.05, 5.38, 10.78], [5.91, 0.0, 12.63], [3.53, 4.3, 12.63], [2.18, 0.0, 12.63], [5.08, 2.15, 12.63], [5.91, 3.23, 14.49], [3.53, 1.08, 14.49], [2.18, 3.23, 14.49], [5.08, 5.38, 14.49], [5.91, 0.0, 16.35], [3.53, 4.3, 16.35], [2.18, 0.0, 16.35], [5.08, 2.15, 16.35], [5.91, 3.23, 18.21], [3.53, 1.08, 18.21], [2.18, 3.23, 18.21], [5.08, 5.38, 18.21], [5.91, 0.0, 20.08], [3.53, 4.3, 20.08], [2.18, 0.0, 20.08], [5.08, 2.15, 20.08], [5.91, 3.23, 21.94], [3.53, 1.08, 21.94], [2.18, 3.23, 21.94], [5.08, 5.38, 21.94], [5.95, 0.03, 23.74], [3.52, 4.3, 23.77], [2.21, 0.01, 23.83], [5.1, 2.16, 23.8], [0.01, 3.24, 25.63], [3.59, 1.1, 25.68], [2.25, 3.22, 25.74], [5.12, 5.37, 25.6], [0.04, 0.16, 27.19], [3.71, 4.32, 27.43], [2.21, 6.34, 27.47], [5.15, 2.2, 27.47], [3.79, 0.84, 40.83], [2.29, 2.46, 41.1], [2.29, 2.46, 38.91], [3.78, 0.85, 38.72], [3.78, 0.84, 36.55], [2.29, 2.46, 36.55], [2.19, 2.77, 34.45], [3.78, 1.25, 34.38], [3.68, 1.0, 32.16], [2.28, 2.74, 32.2], [2.21, 2.68, 30.1], [3.8, 1.1, 30.03], [0.8, 0.84, 40.83], [5.29, 2.46, 41.1], [5.28, 2.46, 38.91], [0.79, 0.85, 38.72], [0.79, 0.84, 36.55], [5.28, 2.46, 36.55], [5.37, 2.77, 34.43], [0.78, 1.06, 34.35], [0.91, 1.0, 32.11], [5.28, 2.55, 32.2], [5.31, 2.74, 30.0], [0.78, 1.09, 29.97], [3.79, 4.07, 40.83], [2.29, 5.68, 41.1], [2.29, 5.69, 38.91], [3.78, 4.07, 38.72], [3.78, 4.07, 36.55], [2.29, 5.68, 36.55], [2.37, 5.97, 34.39], [3.78, 4.28, 34.25], [3.87, 4.27, 31.93], [2.29, 5.75, 32.2], [2.31, 5.99, 29.99], [3.77, 4.3, 29.65], [0.8, 4.07, 40.83], [5.29, 5.68, 41.1], [5.28, 5.69, 38.91], [0.79, 4.07, 38.72], [0.79, 4.07, 36.55], [5.28, 5.68, 36.55], [5.16, 5.98, 34.44], [0.77, 4.46, 34.31], [0.69, 4.27, 32.04], [5.27, 5.97, 32.21], [5.34, 5.88, 30.07], [0.83, 4.32, 29.79]], "relaxed_positions_A": [[0.23, 3.69, 7.56], [3.54, 1.04, 7.35], [2.24, 3.06, 6.9], [4.95, 5.47, 6.97], [5.87, 6.39, 8.85], [3.5, 4.26, 8.73], [2.14, 6.4, 8.99], [5.12, 2.17, 8.9], [5.95, 3.25, 10.79], [3.54, 1.07, 10.83], [2.21, 3.23, 10.75], [5.05, 5.38, 10.78], [5.91, 0.0, 12.63], [3.53, 4.3, 12.63], [2.18, 0.0, 12.63], [5.08, 2.15, 12.63], [5.91, 3.23, 14.49], [3.53, 1.08, 14.49], [2.18, 3.23, 14.49], [5.08, 5.38, 14.49], [5.91, 0.0, 16.35], [3.53, 4.3, 16.35], [2.18, 0.0, 16.35], [5.08, 2.15, 16.35], [5.91, 3.23, 18.21], [3.53, 1.08, 18.21], [2.18, 3.23, 18.21], [5.08, 5.38, 18.21], [5.91, 0.0, 20.08], [3.53, 4.3, 20.08], [2.18, 0.0, 20.08], [5.08, 2.15, 20.08], [5.91, 3.23, 21.94], [3.53, 1.08, 21.94], [2.18, 3.23, 21.94], [5.08, 5.38, 21.94], [5.95, 0.04, 23.74], [3.52, 4.29, 23.8], [2.21, 0.01, 23.82], [5.09, 2.16, 23.8], [0.01, 3.25, 25.62], [3.58, 1.09, 25.71], [2.25, 3.22, 25.75], [5.12, 5.37, 25.58], [-0.03, 0.12, 27.24], [3.74, 4.34, 27.48], [2.18, 6.32, 27.46], [5.16, 2.21, 27.45], [3.71, 1.03, 40.8], [2.21, 2.64, 41.07], [2.21, 2.64, 38.88], [3.7, 1.03, 38.69], [3.7, 1.03, 36.52], [2.21, 2.64, 36.52], [2.05, 2.72, 34.38], [3.71, 1.22, 34.39], [3.58, 1.0, 32.19], [2.23, 2.78, 32.15], [2.09, 2.63, 30.09], [3.71, 1.08, 30.04], [0.72, 1.03, 40.8], [5.21, 2.64, 41.07], [5.2, 2.64, 38.88], [0.71, 1.03, 38.69], [0.71, 1.03, 36.52], [5.2, 2.64, 36.52], [5.35, 2.7, 34.36], [0.69, 0.92, 34.37], [0.88, 1.01, 32.17], [5.2, 2.5, 32.17], [5.23, 2.66, 30.0], [0.7, 1.01, 30.0], [3.71, 4.25, 40.8], [2.21, 5.87, 41.07], [2.21, 5.87, 38.88], [3.7, 4.25, 38.69], [3.7, 4.25, 36.52], [2.21, 5.86, 36.52], [2.35, 5.89, 34.33], [3.7, 4.15, 34.24], [3.84, 4.25, 31.96], [2.21, 5.7, 32.16], [2.27, 5.95, 29.99], [3.7, 4.25, 29.67], [0.72, 4.25, 40.8], [5.21, 5.87, 41.07], [5.2, 5.87, 38.88], [0.71, 4.25, 38.69], [0.71, 4.25, 36.52], [5.2, 5.86, 36.52], [5.03, 5.88, 34.38], [0.7, 4.45, 34.27], [0.57, 4.26, 32.05], [5.2, 6.0, 32.17], [5.31, 5.83, 30.05], [0.76, 4.29, 29.77]], "largest_force_eV_per_A": 0.077}, "run_times": ["structure search with the learned potential PET-MAD and D3 (96 atoms): 165 s on 16 vCPUs (AMD EPYC).", "r²SCAN+rVV10 potentials and edges of a bulk crystal in our DFT code (4 atoms): 6 s on 16 vCPUs (AMD EPYC).", "HSE06 band edges of a bulk crystal in our DFT code (4 atoms): 11 s on 16 vCPUs (Intel Xeon).", "r²SCAN+rVV10 relaxation of a slab in our DFT code, 3 runs (48 to 96 atoms): 45 to 715 s each on 16 vCPUs (AMD EPYC, Intel Xeon).", "r²SCAN+rVV10 single point of a slab in our DFT code, 3 runs (48 to 96 atoms): 28 to 368 s each on 16 vCPUs (AMD EPYC, Intel Xeon)."]}